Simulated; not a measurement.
{"property": "local vibrational modes of a defect", "host": "bixbyite Y₂O₃", "formula": "Y2O3", "defect": "Ge on a site of Y paired with an interstitial O", "symbol": "Ge_Y–O_i", "charge": "+2", "space_group_of_the_host": "Ia-3", "series": ["Local modes of an interstitial O paired with another defect, in bixbyite Y₂O₃", "Local modes of Ge_Y–O_i in bixbyite Y₂O₃, by charge", "Local modes of Ge_Y–O_i(+2) across hosts"], "method": "Every value is calculated by DFT, and not measured, in the plane-wave PAW program VASP 6.6.1, and is in the meta-GGA r²SCAN unless it's under another method's name. The cell has 80 sites, on the lattice of r²SCAN in our DFT code, with one mean-value k-point, a cutoff of 500 eV and the PAW files Ge_d, O_GW_new and Y_sv. Its charge has a uniform background, and its forces no correction for that. Each run began with a rough one in PBEsol, from neutral atoms, whose mismatch in charge can set off a BRMIX warning there. The form and spin that it starts from were the lowest at this charge in HSE06, in a search of many sites, shapes and spins in our DFT code, on an earlier build, in which this charge is stable for some Fermi levels. That leaves out states whose carrier spreads into the host's bands. Such a search misses a lower form in about 4% of cases. r²SCAN relaxed that start, and moved the light atom (O#1) by ±0.02 Å along three axes. The other force constants began as the perfect supercell's in r²SCAN, with guessed springs for new bonds. Those that a local mode needs were then calculated, by further moves along it, until at least 95% of it lay along calculated moves. That analysis is by our own code. To compare methods, the screened hybrid HSE06 and the GGAs PBEsol and RPBE were each set to relax the defect in that cell, and to move it there along the highest of those modes, up to three (only the highest of a degenerate set), allowing for a small change in their shape. All keep that one lattice. Each method's own would change its values. There is no dispersion term, spin–orbit coupling, temperature or zero-point expansion of the lattice.", "lab_check": "For modes of heavier atoms, r²SCAN passed a check against 45 measured lines in semiconductors, with none in an oxide. It found no mode for one. Its harmonic values of the rest were 2.0% off on average and 9% at worst, and its changes between defects in one host were 8% off, with the right sign in 269 of the 270 that were over 3%. HSE06 was about 2% off, and PBEsol and RPBE 3 to 4% too low. Over both H and heavier atoms, 45 isotope shifts were 4.6% off. Most of the measured lines were read in abstracts, reviews and tables, and no mode in a gap of the host's bands was among them.", "known_error": "In 95 defects in oxides, nitrides and other crystals with wide gaps, a cell of about twice this size changed local modes by 0.5% on average and 2.6% at most, but for one that relaxed otherwise. A 2×2×2 k-mesh changed those of about 120 defects by 0.2% on average and 3% at most. Harder PAW files at 950 eV changed 115 defects' modes by 0.5% on average and 7% at most. Moving every atom changed three defects' by at most 0.2%. A mode near a band's edge can count as local in one cell and not in another, and one can be missed if it's weakly localised, above all in a gap, or if it lies mostly on a displaced neighbour. Under 1,000 cm⁻¹ HSE06's values, which come from its forces, are now and then rough. ", "definitions": "A local mode here lies outside the perfect crystal's phonon bands (over 1% above their top, or in a gap and 2.5% clear of them), and has at least 30% of its kinetic energy on the light atoms and their neighbours. The defect's other atoms may have modes of their own, which are given apart, and only where they were calculated and lie over 2% above the bands. The point group is that of the atoms within about 3 Å of the defect, to 0.05 Å. Modes that it makes degenerate are given as one, at their mean, since the cell's shape and its k-points can split them, and can lower the point group too. Wavenumbers are harmonic unless they're called anharmonic, and are for each element's commonest isotope. Whether a mode shows in infrared absorption or Raman scattering isn't calculated. A light atom's force constants and own wavenumbers are with every other atom held, along its three principal axes, and aren't lines of a spectrum. Its quartiles are those of the wavenumbers among which its kinetic energy along that axis is shared once all atoms move. Inside the host's bands these are rough, since they rest mostly on the perfect crystal's force constants, and are no sharp lines. A small v is a vacancy.", "notes": ["In the search this charge was stable over less than 0.15 eV of Fermi levels in HSE06, so it may not occur in equilibrium."], "structure_in_r²SCAN": {"shape": "One O lies between the sites, with 1 O at 1.43 Å, 1 Ge at 1.95 Å and 2 Y at 2.57 to 2.67 Å. One Ge lies 0.42 Å from a 6-fold site of Y, with 5 O at 1.81 to 1.96 Å. Those two atoms are 1.95 Å apart.", "point_group": "C1", "atoms_Å": {"O#1": "0.000 0.000 0.000", "O#2": "0.798 0.063 -1.190", "Ge#3": "-0.418 -1.733 0.784", "Y#4": "2.178 1.325 0.344", "Y#5": "-0.600 1.702 -1.965", "O#6": "1.279 0.307 2.119"}, "largest_force_left_eV/Å": 0.007}, "electrons_in_r²SCAN": {"net_spin_μB": 1, "moments_in_the_atoms'_spheres_μB": {"O#1": 0.18, "O#2": 0.08, "O#6": 0.54}, "least_gap_within_one_spin_at_the_k_point_eV": 0.76, "energies_of_other_net_spins_above_it_unrelaxed_eV": {"3 μB": 4.37}}, "top_of_the_host's_phonon_bands_in_r²SCAN": "619 cm⁻¹, from the force constants of a perfect cell of 160 sites. Those lack the long-range field of the longest longitudinal optical waves, which may lie higher, or in a gap. Without that field a gap among the optical bands can also close, and a mode in it then isn't listed.", "local_modes": [{"r²SCAN_wavenumber_cm⁻¹": 890, "degeneracy": 1, "lies": "44% above the host's phonon bands", "motion": "It mainly stretches O#2–O#1.", "shares_of_its_kinetic_energy": {"O#2": 0.49, "O#1": 0.48}, "moves_for_a_longest_of_1": {"O#1": "-0.56 -0.07 0.80", "O#2": "0.59 -0.14 -0.79", "O#6": "-0.01 -0.01 -0.06"}, "changes_of_bonds_with_those_moves": {"O#1–O#2": 1.96, "O#1–Ge#3": -0.5, "O#1–Y#4": 0.42, "O#1–Y#5": 0.53}, "direction_of_O#1's_move": "11° from a ⟨110⟩ direction", "isotopes_in_r²SCAN": [{"change": "¹⁸O in place of ¹⁶O at O#1", "wavenumber_cm⁻¹": 867, "shift_cm⁻¹": -23.7}, {"change": "¹⁸O in place of ¹⁶O at O#2", "wavenumber_cm⁻¹": 866, "shift_cm⁻¹": -24.5}], "by_method_cm⁻¹": {"r²SCAN": 890, "HSE06": 978, "PBEsol": 944, "RPBE": 895}, "methods'_range_as_%_of_their_mean": 9.5}], "modes_above_the_bands_on_the_defect's_other_atoms": [{"r²SCAN_wavenumber_cm⁻¹": 683, "atom_with_the_largest_share": "O (76%), 3.0 Å from the nearest light atom, with Ge at 1.81 Å, Y at 2.33 Å, Y at 2.44 Å, Y at 2.45 Å, O at 2.63 Å and O at 2.75 Å"}], "light_atoms_in_r²SCAN": [{"atom": "O#1", "neighbours_Å": {"O#2": 1.434, "Ge#3": 1.947, "Y#4": 2.572, "Y#5": 2.668}, "principal_axes": [{"axis": "0.58 0.13 -0.81", "force_constant_eV/Å²": 25.3, "own_wavenumber_cm⁻¹": 656, "quartiles_cm⁻¹": [280, 570, 890]}, {"axis": "0.11 -0.99 -0.09", "force_constant_eV/Å²": 12.9, "own_wavenumber_cm⁻¹": 469, "quartiles_cm⁻¹": [400, 500, 520]}, {"axis": "0.81 0.04 0.59", "force_constant_eV/Å²": 3.43, "own_wavenumber_cm⁻¹": 242, "quartiles_cm⁻¹": [190, 220, 260]}]}], "bonds_by_method_Å": {"O#1–O#2": {"r²SCAN": 1.434, "HSE06": 1.432, "PBEsol": 1.396, "RPBE": 1.421}}, "host_crystal": {"primitive_cell_Å": ["5.3045 5.3045 5.3045", "5.3045 -5.3045 -5.3045", "-5.3045 5.3045 -5.3045"], "supercell_matrices": {"80 sites": [[1, 0, 1], [0, 1, 1], [-1, -1, 0]]}}, "run_times": ["r²SCAN relaxation, force constants and local modes, in VASP, in the small cell (81 atoms): 8,207 s on 16 vCPUs (AMD EPYC).", "HSE06 relaxation and displacements, in VASP, in the small cell (81 atoms): 5,186 s on 32 vCPUs (Intel Xeon).", "PBEsol relaxation and displacements, in VASP, in the small cell (81 atoms): 1,393 s on 16 vCPUs (AMD EPYC).", "RPBE relaxation and displacements, in VASP, in the small cell (81 atoms): 2,005 s on 16 vCPUs (AMD EPYC).", "r²SCAN single point at another spin, in VASP, in the small cell (81 atoms): 340 s on 16 vCPUs (AMD EPYC)."]}